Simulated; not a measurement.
{"formula": "FrBe2F5", "space_group": "C2", "property": "effective masses", "method": {"name": "r²SCAN without spin–orbit coupling or phonons, as the bare bands' conductivity masses, averaged over each edge's carriers at 300 K", "program": "The DFT code and BoltzTraP2 26.3.1"}, "notes": ["A carrier's mass is the harmonic mean over directions.", "The distance to the next band is the least at one k-point, among the states within 0.1 eV of the edge.", "Spin–orbit coupling on its heavy atoms can change the masses markedly.", "Coordinates of k are in the reciprocal axes of the conventional cell.", "The remaining notes are on the crystal's structure and ground state.", "Nearly all the compounds of Fr from which the hull is built are copies of like elements' compounds, so a missing competing phase is likelier than usual.", "The gap of a halide in r²SCAN is typically 25 to 35% too narrow, by our tests.", "With spin–orbit coupling a gap in r²SCAN is usually too narrow, so it needn't be nearer the real one than the gap without."], "caution": "Some of these results are doubtful; see the notes after them.", "values": {"electron_mass_mₑ": 0.51, "electron_masses_by_direction_mₑ": {"along b": 0.49, "at 14° from [101]": 0.51, "at 22° from c": 0.52}, "electron_density_of_states_mass_mₑ": 0.5, "effective_density_of_conduction_states_at_300_K_per_cm3": 8.9e+18, "conduction_bottom_at": "Γ", "distance_to_the_next_conduction_band_eV": 2.12, "hole_mass_mₑ": 7.6, "hole_masses_by_direction_mₑ": {"along b": 5.0, "at 8° from [10−1]": 7.5, "at 6° from [101]": 16}, "hole_density_of_states_mass_mₑ": 14, "effective_density_of_valence_states_at_300_K_per_cm3": 1.3e+21, "valence_top_at": "zone-boundary point k = (0.5, 0.5, −0.5)", "distance_to_the_next_valence_band_eV": 0.01}, "structure": {"cell": {"a": 8.484, "b": 4.617, "c": 6.676, "beta": 93.84}, "sites": [["Fr", "2a", 0, 0, 0], ["Be", "4c", 0.1664, 0.5946, 0.5785], ["F", "2b", 0, 0.7171, 0.5], ["F", "4c", 0.1647, 0.4836, 0.7883], ["F", "4c", 0.2142, 0.3561, 0.4269]], "relaxed_in": "r²SCAN", "starting_structure": "a guess, made by putting other elements into another crystal's structure, with its cell estimated from like compounds, by learned potentials and a fit to DFT's volumes"}, "ground_state": {"method": "r²SCAN", "program": "dft", "energy_above_hull_meV_per_atom": 10, "magnetic_order": "none"}, "notes_on_the_results": {"notes": ["The remaining notes are on the crystal's structure and ground state.", "The crystal lies 10 meV per atom above another structure of this formula, one built by analogy with a form of CsBe₂F₅, in space group P4_132."], "on_the_method": {"known_error": "We have no test on bands as narrow as its holes', whose masses depend strongly on the functional, and whose real carriers often hop as small polarons, while in our tests the electrons' masses of 12 semiconductors were 8% off HSE06's."}}, "run_times": {"this_property": ["r²SCAN single point with band energies (8 atoms, 75 k-points, bands at 113 k-points): 10 s on 4 vCPUs (AMD EPYC).", "r²SCAN single point with band energies, 4 runs (8 atoms, 75 k-points): from 11 s (bands at 262 k-points) to 20 s (bands at 306 k-points) on 16 vCPUs (Intel Xeon), summing to 58 s.", "BoltzTraP2, band interpolation and Boltzmann transport (8 atoms, 5 bands, 641 irreducible k-points): 7 s on 4 vCPUs (AMD EPYC).", "Together these used 17 vCPU-minutes."]}}